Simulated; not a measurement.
{"series": "Diffusion of N along the Σ3 (111)[1-10] symmetric tilt boundary of metals", "what_changes": "the host", "about": "These values are gathered from the members' own records, and the series may have further members that aren't given here. A pair of members is compared in the methods that have both. The methods disagree on it if two put it in opposite orders, each by more than any stated margin, and it's otherwise too close to tell if one is within that margin. Signs are counted likewise. A percentage is null where the mean size is within the margin. Agreement between methods doesn't show that they're right.", "quantities": [{"quantity": "activation energy in the easiest direction, in eV", "methods_and_checks": [{"for": ["Al (fcc)", "Cu (fcc)", "Mo (bcc)", "Rh (fcc)", "Ta (bcc)", "W (bcc)", "Ir (fcc)"], "about": "r²SCAN forms and saddles in the DFT code, from a learned potential's search, with the other methods as single points on those structures, scaled to their own lattices. They're at 0 K, with one defect in a small periodic cell. Each activation energy counts from the lowest state in its own cell, so a boundary that binds the mover can have a higher one than the crystal and still carry more. H, B, C, N and O were made to travel only as interstitials. This sort missed its lab check, of activation energies in metals. Differences between guests in one metal were off by 0.41 eV, or 148% of their measured size. Differences between metals' self-diffusion were off by 0.50 eV, or 54% of their measured size. Most guests' measurements are of the triple product, which includes segregation, and were compared with the route's top over the guest in the perfect crystal. The median of three of our higher-energy boundaries stood for a polycrystal. Each was taken in its easiest direction, though a real polycrystal needs the harder ones too."}, {"for": ["Co (fcc)"], "about": "Each activation energy counts from the lowest state in its own cell, so a boundary that binds the mover can have a higher one than the crystal and still carry more. H, B, C, N and O were made to travel only as interstitials. This sort missed its lab check, of activation energies in metals. Differences between guests in one metal were off by 0.41 eV, or 148% of their measured size. Differences between metals' self-diffusion were off by 0.50 eV, or 54% of their measured size. Most guests' measurements are of the triple product, which includes segregation, and were compared with the route's top over the guest in the perfect crystal. The median of three of our higher-energy boundaries stood for a polycrystal. Each was taken in its easiest direction, though a real polycrystal needs the harder ones too."}], "members": [{"member": "Al (fcc)", "r²SCAN": 0.96, "PBEsol": 0.8, "RPBE": 0.81}, {"member": "Co (fcc)"}, {"member": "Cu (fcc)", "r²SCAN": 1.08, "PBEsol": 1.1, "RPBE": 0.95}, {"member": "Mo (bcc)", "r²SCAN": 1.89, "PBEsol": 1.99, "RPBE": 1.79}, {"member": "Rh (fcc)", "r²SCAN": 1.07, "PBEsol": 1.24, "RPBE": 0.99}, {"member": "Ta (bcc)", "r²SCAN": 2.45, "PBEsol": 2.46, "RPBE": 2.22}, {"member": "W (bcc)", "r²SCAN": 2.37, "PBEsol": 2.48, "RPBE": 2.19}, {"member": "Ir (fcc)", "r²SCAN": 2.02, "PBEsol": 1.9, "RPBE": 1.8}]}, {"quantity": "segregation energy of the lowest state, in eV (negative where it's bound)", "methods_and_checks": [{"for": ["Al (fcc)", "Cu (fcc)", "Mo (bcc)", "Rh (fcc)", "Ta (bcc)", "W (bcc)", "Ir (fcc)"], "about": "r²SCAN forms and saddles in the DFT code, from a learned potential's search, with the other methods as single points on those structures, scaled to their own lattices. They're at 0 K, with one defect in a small periodic cell. Each activation energy counts from the lowest state in its own cell, so a boundary that binds the mover can have a higher one than the crystal and still carry more. H, B, C, N and O were made to travel only as interstitials. This sort missed its lab check, of activation energies in metals. Differences between guests in one metal were off by 0.41 eV, or 148% of their measured size. Differences between metals' self-diffusion were off by 0.50 eV, or 54% of their measured size. Most guests' measurements are of the triple product, which includes segregation, and were compared with the route's top over the guest in the perfect crystal. The median of three of our higher-energy boundaries stood for a polycrystal. Each was taken in its easiest direction, though a real polycrystal needs the harder ones too."}, {"for": ["Co (fcc)"], "about": "Each activation energy counts from the lowest state in its own cell, so a boundary that binds the mover can have a higher one than the crystal and still carry more. H, B, C, N and O were made to travel only as interstitials. This sort missed its lab check, of activation energies in metals. Differences between guests in one metal were off by 0.41 eV, or 148% of their measured size. Differences between metals' self-diffusion were off by 0.50 eV, or 54% of their measured size. Most guests' measurements are of the triple product, which includes segregation, and were compared with the route's top over the guest in the perfect crystal. The median of three of our higher-energy boundaries stood for a polycrystal. Each was taken in its easiest direction, though a real polycrystal needs the harder ones too."}], "members": [{"member": "Al (fcc)", "r²SCAN": -0.05, "PBEsol": -0.04, "RPBE": -0.03}, {"member": "Co (fcc)"}, {"member": "Cu (fcc)", "r²SCAN": -0.09, "PBEsol": -0.09, "RPBE": -0.08}, {"member": "Mo (bcc)", "r²SCAN": -2.46, "PBEsol": -2.42, "RPBE": -2.25}, {"member": "Rh (fcc)", "r²SCAN": 0.0, "PBEsol": -0.01, "RPBE": 0.0}, {"member": "Ta (bcc)", "r²SCAN": -0.66, "PBEsol": -0.68, "RPBE": -0.61}, {"member": "W (bcc)", "r²SCAN": -3.27, "PBEsol": -3.18, "RPBE": -2.96}, {"member": "Ir (fcc)", "r²SCAN": -0.08, "PBEsol": -0.09, "RPBE": -0.07}]}, {"quantity": "activation energy in the easiest direction less the perfect crystal's, in eV", "methods_and_checks": [{"for": ["Al (fcc)", "Cu (fcc)", "Mo (bcc)", "Rh (fcc)", "Ta (bcc)", "W (bcc)", "Ir (fcc)"], "about": "r²SCAN forms and saddles in the DFT code, from a learned potential's search, with the other methods as single points on those structures, scaled to their own lattices. They're at 0 K, with one defect in a small periodic cell. Each activation energy counts from the lowest state in its own cell, so a boundary that binds the mover can have a higher one than the crystal and still carry more. H, B, C, N and O were made to travel only as interstitials. This sort missed its lab check, of activation energies in metals. Differences between guests in one metal were off by 0.41 eV, or 148% of their measured size. Differences between metals' self-diffusion were off by 0.50 eV, or 54% of their measured size. Most guests' measurements are of the triple product, which includes segregation, and were compared with the route's top over the guest in the perfect crystal. The median of three of our higher-energy boundaries stood for a polycrystal. Each was taken in its easiest direction, though a real polycrystal needs the harder ones too."}, {"for": ["Co (fcc)"], "about": "Each activation energy counts from the lowest state in its own cell, so a boundary that binds the mover can have a higher one than the crystal and still carry more. H, B, C, N and O were made to travel only as interstitials. This sort missed its lab check, of activation energies in metals. Differences between guests in one metal were off by 0.41 eV, or 148% of their measured size. Differences between metals' self-diffusion were off by 0.50 eV, or 54% of their measured size. Most guests' measurements are of the triple product, which includes segregation, and were compared with the route's top over the guest in the perfect crystal. The median of three of our higher-energy boundaries stood for a polycrystal. Each was taken in its easiest direction, though a real polycrystal needs the harder ones too."}], "members": [{"member": "Al (fcc)", "r²SCAN": -0.1, "PBEsol": -0.1, "RPBE": -0.11}, {"member": "Co (fcc)"}, {"member": "Cu (fcc)", "r²SCAN": 0.0, "PBEsol": 0.02, "RPBE": 0.09}, {"member": "Mo (bcc)", "r²SCAN": 1.1, "PBEsol": 1.2, "RPBE": 1.1}, {"member": "Rh (fcc)", "r²SCAN": -0.17, "PBEsol": -0.16, "RPBE": -0.14}, {"member": "Ta (bcc)", "r²SCAN": 0.9, "PBEsol": 0.91, "RPBE": 0.83}, {"member": "W (bcc)", "r²SCAN": 1.55, "PBEsol": 1.72, "RPBE": 1.51}, {"member": "Ir (fcc)", "r²SCAN": -0.25, "PBEsol": -0.2, "RPBE": -0.21}]}, {"quantity": "activation energy of that mover's dilute flux in the easiest direction less the perfect crystal's, in eV (with the segregation energy counted)", "methods_and_checks": [{"for": ["Al (fcc)", "Cu (fcc)", "Mo (bcc)", "Rh (fcc)", "Ta (bcc)", "W (bcc)", "Ir (fcc)"], "about": "r²SCAN forms and saddles in the DFT code, from a learned potential's search, with the other methods as single points on those structures, scaled to their own lattices. They're at 0 K, with one defect in a small periodic cell. Each activation energy counts from the lowest state in its own cell, so a boundary that binds the mover can have a higher one than the crystal and still carry more. H, B, C, N and O were made to travel only as interstitials. This sort missed its lab check, of activation energies in metals. Differences between guests in one metal were off by 0.41 eV, or 148% of their measured size. Differences between metals' self-diffusion were off by 0.50 eV, or 54% of their measured size. Most guests' measurements are of the triple product, which includes segregation, and were compared with the route's top over the guest in the perfect crystal. The median of three of our higher-energy boundaries stood for a polycrystal. Each was taken in its easiest direction, though a real polycrystal needs the harder ones too."}, {"for": ["Co (fcc)"], "about": "Each activation energy counts from the lowest state in its own cell, so a boundary that binds the mover can have a higher one than the crystal and still carry more. H, B, C, N and O were made to travel only as interstitials. This sort missed its lab check, of activation energies in metals. Differences between guests in one metal were off by 0.41 eV, or 148% of their measured size. Differences between metals' self-diffusion were off by 0.50 eV, or 54% of their measured size. Most guests' measurements are of the triple product, which includes segregation, and were compared with the route's top over the guest in the perfect crystal. The median of three of our higher-energy boundaries stood for a polycrystal. Each was taken in its easiest direction, though a real polycrystal needs the harder ones too."}], "members": [{"member": "Al (fcc)", "r²SCAN": -0.15, "PBEsol": -0.14, "RPBE": -0.14}, {"member": "Co (fcc)"}, {"member": "Cu (fcc)", "r²SCAN": -0.09, "PBEsol": -0.06, "RPBE": 0.02}, {"member": "Mo (bcc)", "r²SCAN": -1.35, "PBEsol": -1.21, "RPBE": -1.14}, {"member": "Rh (fcc)", "r²SCAN": -0.17, "PBEsol": -0.16, "RPBE": -0.14}, {"member": "Ta (bcc)", "r²SCAN": 0.25, "PBEsol": 0.22, "RPBE": 0.22}, {"member": "W (bcc)", "r²SCAN": -1.73, "PBEsol": -1.46, "RPBE": -1.45}, {"member": "Ir (fcc)", "r²SCAN": -0.33, "PBEsol": -0.29, "RPBE": -0.28}]}]}